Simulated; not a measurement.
{"material": "Im-3m Mo(110) on P6₃/mmc MoS₂(0001)", "family": "metals on semiconductors and insulators", "design": {"substrate": "MoS2", "film": "Mo", "fit": 1}, "method": "One abrupt interface between two stoichiometric slabs in vacuum, at 0 K, with the film strained to the substrate. Indices are on the axes of each space group's standard setting. Each crystal was relaxed beforehand in r²SCAN+rVV10 in VASP. The learned potential PET-MAD ranked its faces and endings, and with D3 chose the arrangement, and but for magnetic metals and some other magnets set the film's thinning and inner displacements and each slab's far face, which DFT holds as they are. r²SCAN+rVV10 in our DFT code (PAW, 480 eV, dipole correction) relaxed up to 6 Å on each side of the interface, and the same atoms of each slab alone, for up to three pairs of endings. The values are those of the pair with the highest work of separation less the cost of its two cuts, which is the potential's less what the bare slabs gain in DFT. Band edges are those of the unstrained bulk crystals in HSE06, plus any spin–orbit shift from r²SCAN in VASP, lined up by the atoms' potentials in each slab's middle, and followed to the interface along any field there.", "check_against_measurements": {"summary": "The barriers were compared with published measurements on 249 pairs, whatever face was measured and with a pair's two barriers related by its measured gap, and were 0.45 eV off for electrons and 0.53 for holes (root mean square), with the largest misses on wide gaps. Their differences between two substrates under one metal beat predicting none, though for electrons only narrowly without the gaps of over 5 eV, but those between two metals on one substrate didn't: they were 0.44 eV off against 0.38, though 70% of those measured at 0.2 eV or more had the right sign. The works were compared with those of 62 pairs, mostly from liquid drops on ceramics or glass and then raised by 28% (the median by which the solid metals' calculated surface energies exceed their liquids' measured surface tensions), and were 0.76 J/m² too high on average, most of all on nitrides, SiC and diamond, and their differences were worse than predicting none (1.04 against 0.54 J/m²). The dipole is unchecked. Where two metals' barriers were calculated to differ by 0.65 eV or more, the measured difference was typically a third of that, so a ranking of metals is the calculation's, and may not hold in real contacts. The 25 electron barriers that were calculated at 0.6 eV or less, with 1.5 eV or more for holes, were 0.5 eV too low on average. About a fifth of the library was added after this comparison: most of its magnets, ordered alloys and semimetals, every crystal of over 24 atoms, and those with Pr, Nd or a noble gas. Eleven electron barriers with those metals, seven of them Cr's, were then 0.77 eV off, or 0.43 without Cr on BN, which was 2.2 eV too low. Three more were stopped unfinished.", "properties": {"electron barrier": {"bar": "missed, with an error in a change of substrate of 0.63 eV, against a bar of 0.40 and 1.31 for predicting no change", "least_change_taken_as_resolved": "0.65 eV"}, "hole barrier": {"bar": "missed, with an error in a change of substrate of 0.80 eV, against a bar of 0.40 and 1.71 for predicting no change", "least_change_taken_as_resolved": "0.8 eV"}}, "failed": {"a barrier's change between two metals on one substrate": "an error of 0.44 eV, against a bar of 0.40 and 0.38 for predicting no change", "work of separation": "an error in a change of 1.04 J/m², against a bar of 0.45 and 0.54 for predicting no change"}}, "warnings": ["Nothing tests how far the two crystals would react in time, or whether this interface could be grown. Other faces, endings or oxygen contents can give very different values."], "caution": "Some of these results are doubtful; see the notes after them.", "substrate": {"formula": "MoS2", "space_group": "P6_3/mmc", "lattice_lengths_A": [3.175, 3.175, 12.402], "face": "(0001)", "cells_in_the_ending": 1, "outer_planes_before_relaxing": "S, Mo at 1.6 Å", "on_the_relaxed_bare_face": "each element's outermost atom lies at a depth of 0.0 Å for S and 1.6 Å for Mo", "hse06_gap_eV": 1.45, "r2scan_rvv10_gap_without_spin_orbit_coupling_eV": 1.01, "spin_orbit_coupling_included": true, "bare_ionisation_energy_eV": 5.73, "bare_electron_affinity_eV": 4.29}, "film": {"formula": "Mo", "space_group": "Im-3m", "lattice_lengths_A": [3.149, 3.149, 3.149], "face": "(110)", "cells_in_the_ending": 1, "outer_planes_before_relaxing": "Mo, Mo at 2.2 Å", "note": "The lattice lengths are the unstrained crystal's, and the bare levels the strained film's.", "bare_work_function_eV": 4.62}, "fit": "6 cells of Mo(110) on 5 of MoS₂(0001), with [1-1-1] along [1-100], in 43.6 Å² and 96 atoms; the film is strained by +2.9% and +0.8% in the plane and −1.4% along its normal", "values": {"electron_barrier_eV": 0.65, "hole_barrier_eV": 0.79, "work_of_separation_J_per_m2": 1.67, "shortest_distance_across_A": 2.38, "interface_dipole_eV": -0.32}, "standard_errors": {}, "definitions": {"electron_barrier_eV": "The substrate's conduction edge less the Fermi level.", "hole_barrier_eV": "The Fermi level less the substrate's valence edge.", "work_of_separation_J_per_m2": "The energy to part the interface into two relaxed slabs, with the film still strained.", "shortest_distance_across_A": "The shortest distance between an atom of the substrate and one of the film.", "interface_dipole_eV": "How far joining raises the film's levels against the substrate's, from where a common vacuum level puts them."}, "search": ["the learned potential PET-MAD, with D3's dispersion, relaxed 32 placings, and has a work of separation of 1.90 J/m² for this one", "MoS₂ ends, before relaxing and in one cell of its face, in S, Mo at 1.6 Å"], "other_endings": [], "bonding": "shortest distance across 2.38 Å (Mo–S, the film's atom first); contacts within 1.17 times their covalent radii and 0.7 Å of both atoms' shortest: Mo–S 20.6 per nm² at 2.38–2.75 Å", "structure": {"cell_A": [[0.0, 5.499, 0.0], [-7.937, -2.749, 0.0], [0.0, 0.0, 48.0]], "symbols": "S Mo S S Mo S S Mo S S Mo S S Mo S S Mo S S Mo S S Mo S S Mo S S Mo S S Mo S S Mo S S Mo S S Mo S S Mo S S Mo S S Mo S S Mo S S Mo S S Mo S Mo Mo Mo Mo Mo Mo Mo Mo Mo Mo Mo Mo Mo Mo Mo Mo Mo Mo Mo Mo Mo Mo Mo Mo Mo Mo Mo Mo Mo Mo Mo Mo Mo Mo Mo Mo", "substrate_atoms": 60, "positions_from_the_learned_potential_A": [[-4.76, 0.92, 6.69], [-6.35, 1.83, 8.25], [-4.76, 0.92, 9.81], [-6.35, 1.83, 12.86], [-4.76, 0.92, 14.41], [-6.35, 1.83, 15.97], [-4.76, 0.92, 19.06], [-6.35, 1.83, 20.61], [-4.76, 0.92, 22.17], [-6.33, 1.8, 25.13], [-4.78, 0.93, 26.74], [-6.41, 1.9, 28.35], [-1.59, 0.92, 6.69], [-3.18, 1.83, 8.25], [-1.59, 0.92, 9.81], [-3.17, 1.83, 12.86], [-1.59, 0.92, 14.41], [-3.17, 1.83, 15.97], [-1.59, 0.92, 19.06], [-3.17, 1.83, 20.61], [-1.59, 0.92, 22.17], [-3.17, 1.82, 25.22], [-1.58, 0.9, 26.74], [-3.15, 1.82, 28.51], [-3.18, 3.67, 6.69], [-4.76, -0.92, 8.25], [-3.18, 3.67, 9.81], [-4.76, -0.92, 12.86], [-3.17, 3.67, 14.41], [-4.76, -0.92, 15.97], [-3.17, 3.67, 19.06], [-4.76, -0.92, 20.61], [-3.17, 3.67, 22.17], [-4.73, -0.89, 25.16], [-3.17, 3.66, 26.73], [-4.79, -0.96, 28.26], [-6.35, -1.83, 6.69], [-0.0, 1.83, 8.25], [-6.35, -1.83, 9.81], [-0.0, 1.83, 12.86], [-6.35, -1.83, 14.41], [-0.0, 1.83, 15.97], [-6.35, -1.83, 19.06], [-0.0, 1.83, 20.61], [-6.35, -1.83, 22.17], [-0.03, 1.84, 25.15], [-6.34, -1.86, 26.65], [-7.88, -0.88, 28.24], [-0.0, 3.67, 6.69], [-1.59, 4.58, 8.25], [-0.0, 3.67, 9.81], [-1.59, 4.58, 12.86], [-0.0, 3.67, 14.41], [-1.59, 4.58, 15.97], [-0.0, 3.67, 19.06], [-1.59, 4.58, 20.61], [-0.0, 3.67, 22.17], [-1.61, 4.6, 25.16], [-0.01, 3.7, 26.68], [-1.6, 4.55, 28.41], [-3.55, -0.48, 41.31], [-4.87, -1.4, 39.24], [-3.55, -0.48, 37.04], [-4.87, -1.4, 34.87], [-3.53, -0.44, 32.63], [-4.88, -1.31, 30.59], [-3.55, 2.27, 41.31], [-4.87, 1.35, 39.24], [-3.55, 2.27, 37.04], [-4.87, 1.35, 34.85], [-3.56, 2.28, 32.62], [-4.88, 1.37, 30.42], [-0.9, 1.35, 41.31], [-2.23, 0.44, 39.24], [-0.91, 1.35, 37.04], [-2.23, 0.44, 34.86], [-0.92, 1.35, 32.65], [-2.21, 0.42, 30.49], [-6.2, 3.18, 41.31], [-7.52, 2.27, 39.24], [-6.2, 3.18, 37.04], [-7.53, 2.27, 34.86], [-6.2, 3.16, 32.66], [-7.46, 2.27, 30.57], [-0.9, 4.1, 41.31], [-2.23, 3.19, 39.24], [-0.91, 4.1, 37.04], [-2.23, 3.19, 34.85], [-0.9, 4.09, 32.66], [-2.21, 3.23, 30.51], [-6.2, 0.43, 41.31], [-7.52, -0.48, 39.24], [-6.2, 0.43, 37.04], [-7.51, -0.48, 34.86], [-6.19, 0.44, 32.68], [-7.56, -0.55, 30.58]], "relaxed_positions_A": [[-4.76, 0.92, 6.69], [-6.35, 1.83, 8.25], [-4.76, 0.92, 9.81], [-6.35, 1.83, 12.86], [-4.76, 0.92, 14.41], [-6.35, 1.83, 15.97], [-4.76, 0.92, 19.06], [-6.35, 1.83, 20.61], [-4.76, 0.92, 22.17], [-6.35, 1.8, 25.23], [-4.8, 0.91, 26.86], [-6.48, 1.88, 28.39], [-1.59, 0.92, 6.69], [-3.18, 1.83, 8.25], [-1.59, 0.92, 9.81], [-3.17, 1.83, 12.86], [-1.59, 0.92, 14.41], [-3.17, 1.83, 15.97], [-1.59, 0.92, 19.06], [-3.17, 1.83, 20.61], [-1.59, 0.92, 22.17], [-3.21, 1.83, 25.3], [-1.6, 0.91, 26.79], [-3.15, 1.79, 28.58], [-3.18, 3.67, 6.69], [-4.76, -0.92, 8.25], [-3.18, 3.67, 9.81], [-4.76, -0.92, 12.86], [-3.17, 3.67, 14.41], [-4.76, -0.92, 15.97], [-3.17, 3.67, 19.06], [-4.76, -0.92, 20.61], [-3.17, 3.67, 22.17], [-4.76, -0.88, 25.24], [-3.22, 3.67, 26.8], [-4.83, -0.97, 28.33], [-6.35, -1.83, 6.69], [-0.0, 1.83, 8.25], [-6.35, -1.83, 9.81], [0.0, 1.83, 12.86], [-6.35, -1.83, 14.41], [0.0, 1.83, 15.97], [-6.35, -1.83, 19.06], [0.0, 1.83, 20.61], [-6.35, -1.83, 22.17], [-0.05, 1.83, 25.2], [-6.37, -1.83, 26.72], [-7.91, -0.88, 28.29], [-0.0, 3.67, 6.69], [-1.59, 4.58, 8.25], [-0.0, 3.67, 9.81], [-1.59, 4.58, 12.86], [0.0, 3.67, 14.41], [-1.59, 4.58, 15.97], [0.0, 3.67, 19.06], [-1.59, 4.58, 20.61], [0.0, 3.67, 22.17], [-1.65, 4.6, 25.23], [-0.05, 3.68, 26.73], [-1.61, 4.55, 28.43], [-3.51, -0.48, 41.4], [-4.83, -1.4, 39.33], [-3.51, -0.48, 37.13], [-4.82, -1.4, 34.93], [-3.49, -0.46, 32.72], [-4.85, -1.34, 30.69], [-3.51, 2.27, 41.4], [-4.83, 1.35, 39.33], [-3.51, 2.27, 37.13], [-4.82, 1.35, 34.92], [-3.52, 2.26, 32.7], [-4.83, 1.37, 30.53], [-0.86, 1.35, 41.4], [-2.19, 0.44, 39.33], [-0.86, 1.35, 37.13], [-2.19, 0.44, 34.91], [-0.87, 1.35, 32.74], [-2.16, 0.42, 30.54], [-6.15, 3.18, 41.4], [-7.48, 2.27, 39.33], [-6.16, 3.18, 37.13], [-7.48, 2.27, 34.93], [-6.16, 3.18, 32.77], [-7.41, 2.27, 30.65], [-0.86, 4.1, 41.4], [-2.19, 3.19, 39.33], [-0.86, 4.1, 37.13], [-2.19, 3.19, 34.91], [-0.87, 4.1, 32.74], [-2.17, 3.2, 30.57], [-6.15, 0.43, 41.4], [-7.48, -0.48, 39.33], [-6.16, 0.44, 37.13], [-7.48, -0.48, 34.93], [-6.14, 0.44, 32.77], [-7.51, -0.52, 30.66]], "largest_force_eV_per_A": 0.045}, "notes_on_the_results": {"known_limit": "Against measurements of liquid metals on crystals with a gap, this method's works of separation did worse than predicting no change. They are those of ideal, clean faces, and can be many times the measured ones, above all on diamond, SiC and nitrides. "}, "run_times": ["structure search with the learned potential PET-MAD and D3 (96 atoms): 142 s on 16 vCPUs (AMD EPYC).", "r²SCAN+rVV10 potentials and edges of a bulk crystal in our DFT code (6 atoms): 5 s on 16 vCPUs (Intel Xeon).", "HSE06 band edges of a bulk crystal in our DFT code (6 atoms): 6 s on 16 vCPUs (AMD EPYC).", "r²SCAN+rVV10 relaxation of a slab in our DFT code, 3 runs (36 to 96 atoms): 37 to 242 s each on 16 vCPUs (Intel Xeon).", "r²SCAN+rVV10 single point of a slab in our DFT code, 3 runs (36 to 96 atoms): 46 to 144 s each on 16 vCPUs (AMD EPYC, Intel Xeon)."]}